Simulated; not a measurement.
{"property": "segregation of a dopant, solute or vacancy to a planar fault", "host": "Ru", "host_structure": "hcp", "fault": "coherent twin boundary on (1 0 -1 2)", "guest": "Ni on a site of Ru", "series": ["Guests on sites of Ru at the coherent twin boundary on (1 0 -1 2) in hcp Ru"], "definition": "A segregation energy is that of the cell with the guest at a site, less that with it at the reference, 8.2 Å from the fault's middle. A negative one means that the fault binds the guest. The crystal is mirrored across the boundary.", "method": "r²SCAN, with plane waves and PAW, in a fixed periodic cell of 264 sites, in which the faults lie 17 Å apart and the guest 10.3 Å from its images. The learned potential PET-MAD, which knows no charge, relaxed 15 starts, with the guest or its neighbours pushed off each site. r²SCAN relaxed every atom, from each ideal site, keeping each start's symmetry. The plane waves faded out smoothly about a cutoff of 480 eV, with Gaussian smearing of 0.2 eV, and energies are taken to zero width. It was relaxed on 3×3×1 k-points, and its energy is on 6×6×2. The DFT code's search for lower electronic states ran on each final structure, on the coarser mesh, and included magnetic ones. PBEsol and RPBE repeated the main sites as single points on r²SCAN's structures, at 360 and 360 eV. The structures were scaled by 0.996 for PBEsol and 1.011 for RPBE, which brings the pure host to that functional's own volume. There is no spin–orbit coupling, and no vibration or temperature. Neighbours are listed out to 3.22 Å, or to 1.22 times the nearest one's distance if that is more.", "known_errors": "These segregation energies haven't been checked against measurements. Wider or longer cells, or denser k-meshes, moved the energies of ten substitutional solutes in nonmagnetic elemental metals by 0.005 eV (5%) on average, and at most by 0.02. Larger cells weren't tried in compounds. A search with three times the starts and no symmetry changed one of 13 cases drawn at random, none of them an interstitial, by over 0.01 eV. That was Ni in TiN, by 0.06, which can leave its site in several directions. A metal's expansion is an estimate, corrected by the finer mesh's stress and a guessed stiffness, and can differ by 0.05 Å from its relaxed structure's.", "doubts": ["Some of these results are doubtful; see the notes after them."], "segregation_energy_on_the_tighter_site_in_the_fault's_middle_plane_eV": {"r2SCAN": -0.48, "PBEsol": -0.507, "RPBE": -0.41}, "agreement": "The methods agree on the sign. They span 0.097, or 21% of their mean size.", "sites": [{"height_ang": 0.0, "segregation_energy_eV": {"r2SCAN": -0.48, "PBEsol": -0.507, "RPBE": -0.41}, "r2SCAN": {"without_the_guest": {"neighbours_ang": "4 Ru at 2.530, 1 Ru at 2.589, 4 Ru at 2.641, 2 Ru at 2.704", "bader_charge_e": -0.01}, "neighbours_ang": "4 Ru at 2.501, 1 Ru at 2.586, 4 Ru at 2.593, 2 Ru at 2.721", "move_off_the_site_ang": 0.04, "bader_charge_e": -0.02, "segregation_on_the_coarser_mesh_eV": -0.493}}, {"height_ang": 0.0, "segregation_energy_eV": {"r2SCAN": 0.167, "PBEsol": 0.169, "RPBE": 0.117}, "r2SCAN": {"without_the_guest": {"neighbours_ang": "1 Ru at 2.589, 4 Ru at 2.669, 2 Ru at 2.704, 4 Ru at 2.928, 2 Ru at 2.934", "bader_charge_e": 0.01}, "neighbours_ang": "1 Ru at 2.552, 4 Ru at 2.676, 2 Ru at 2.681, 4 Ru at 2.917, 2 Ru at 2.952", "move_off_the_site_ang": 0.01, "bader_charge_e": 0.06, "segregation_on_the_coarser_mesh_eV": 0.161}}, {"height_ang": -1.31, "segregation_energy_eV": {"r2SCAN": -0.107}, "r2SCAN": {"without_the_guest": {"neighbours_ang": "1 Ru at 2.619, 2 Ru at 2.641, 2 Ru at 2.647, 2 Ru at 2.669, 2 Ru at 2.704, 2 Ru at 2.715, 1 Ru at 2.802", "bader_charge_e": -0.01}, "neighbours_ang": "2 Ru at 2.601, 2 Ru at 2.609, 1 Ru at 2.627, 2 Ru at 2.672, 4 Ru at 2.703, 1 Ru at 2.845", "move_off_the_site_ang": 0.02, "bader_charge_e": 0.01, "segregation_on_the_coarser_mesh_eV": -0.116}}, {"height_ang": -7.66, "segregation_energy_eV": {"r2SCAN": 0.029}, "r2SCAN": {"without_the_guest": {"neighbours_ang": "3 Ru at 2.635, 2 Ru at 2.644, 1 Ru at 2.652, 4 Ru at 2.704, 2 Ru at 2.709", "bader_charge_e": 0.0}, "neighbours_ang": "3 Ru at 2.626, 2 Ru at 2.631, 1 Ru at 2.641, 6 Ru at 2.695", "move_off_the_site_ang": 0.0, "bader_charge_e": 0.02, "segregation_on_the_coarser_mesh_eV": 0.017}}, {"height_ang": -8.18, "role": "the reference", "stands_at_eV": 0.0, "r2SCAN": {"without_the_guest": {"neighbours_ang": "4 Ru at 2.637, 2 Ru at 2.654, 2 Ru at 2.697, 2 Ru at 2.704, 2 Ru at 2.709", "bader_charge_e": 0.0}, "neighbours_ang": "3 Ru at 2.628, 1 Ru at 2.631, 2 Ru at 2.641, 2 Ru at 2.685, 4 Ru at 2.697", "move_off_the_site_ang": 0.0, "bader_charge_e": 0.02}}], "relaxation_volume_at_the_reference_from_the_cell's_pressure_r2SCAN_ang3": -2.4, "clean_fault_r2SCAN": {"energy_mJ_per_m2": 981, "expansion_along_the_normal_ang": 0.09, "volume_for_each_site_ang3": 13.57}, "perfect_crystal_r2SCAN": {"space_group": "P6_3/mmc (194)", "unstrained_cell_to_which_the_indices_refer": {"a_ang": 2.704, "b_ang": 2.704, "c_ang": 4.263, "alpha": 90.0, "beta": 90.0, "gamma": 120.0}, "bulk_modulus_at_fixed_shape_and_sites_GPa": 338}, "structures_r2SCAN": {"about": "The atoms are those nearest the guest, in Å from it, with z along the fault's normal.", "cell_ang": [[8.113, -6.333, 0.0], [8.113, 6.333, 0.0], [0.0, 0.0, 34.85]], "at_a_height_of_0.0_ang": ["Ni 0.000 0.000 0.000", "Ru -1.324 -0.914 -1.915", "Ru -1.324 -0.914 1.915", "Ru 1.324 -0.914 -1.915", "Ru 1.324 -0.914 1.915", "Ru 0.000 -2.586 0.000", "Ru -1.344 1.790 -1.310", "Ru -1.344 1.790 1.310", "Ru 1.344 1.790 -1.310", "Ru 1.344 1.790 1.310", "Ru 2.721 -0.043 0.000", "Ru -2.721 -0.043 0.000", "Ru 0.000 0.835 -3.431", "Ru 0.000 0.835 3.431", "Ru 0.000 3.702 0.000", "Ru 2.695 -2.627 0.000", "Ru -2.695 -2.627 0.000", "Ru 0.000 -2.911 -2.898", "Ru 0.000 -2.911 2.898", "Ru -2.702 0.834 -3.437", "Ru -2.702 0.834 3.437", "Ru 2.702 0.834 -3.437", "Ru 2.702 0.834 3.437", "Ru 0.000 3.417 -2.911", "Ru 0.000 3.417 2.911", "Ru -2.703 3.693 0.000", "Ru 2.703 3.693 0.000", "Ru 4.063 -0.924 -1.953", "Ru 4.063 -0.924 1.953", "Ru -4.063 -0.924 -1.953"], "at_the_reference": ["Ni 0.000 0.000 0.000", "Ru 0.000 -0.292 -2.610", "Ru -1.333 0.865 2.094", "Ru 1.333 0.865 2.094", "Ru 0.000 2.577 0.531", "Ru 1.337 -2.009 -1.073", "Ru -1.337 -2.009 -1.073", "Ru 1.346 -1.731 1.549", "Ru -1.346 -1.731 1.549", "Ru 2.695 0.003 0.002", "Ru -2.695 0.003 0.002", "Ru -1.345 1.727 -1.578", "Ru 1.345 1.727 -1.578", "Ru 0.000 -0.871 3.643", "Ru 2.704 -0.274 -2.619", "Ru -2.701 2.585 0.517", "Ru 2.701 2.585 0.517", "Ru -2.704 -0.274 -2.619", "Ru 0.000 -3.745 0.519", "Ru 0.000 2.874 3.149", "Ru 0.000 -2.869 -3.160", "Ru 2.704 -0.868 3.643", "Ru -2.704 -0.868 3.643", "Ru 2.706 -3.743 0.519", "Ru -2.706 -3.743 0.519", "Ru -4.061 0.857 2.097", "Ru -1.353 4.319 -1.066", "Ru 1.353 4.319 -1.066", "Ru 4.061 0.857 2.097", "Ru 4.056 -2.016 -1.063"]}, "notes_on_the_results": {"doubts": ["The two farthest sites differ by 0.029 eV, or 6% of the largest energy near the fault, so the reference is that uncertain."]}, "run_times": ["r²SCAN relaxation of the perfect crystal, in the DFT code (2 atoms): 19 s on 8 vCPUs (AMD EPYC).", "a search of a boundary's structures on the learned potential PET-MAD (44 atoms): 78 s on 16 vCPUs (AMD EPYC).", "r²SCAN relaxation of a fault, with single points of it and of the perfect crystal, in the DFT code (44 atoms): 1,285 s on 16 vCPUs (AMD EPYC).", "a search of a guest's sites and forms on the learned potential PET-MAD (264 atoms): 80 s on 16 vCPUs (AMD EPYC).", "r²SCAN runs of the wide cell without a guest, in the DFT code, 2 runs (264 atoms): 483 to 813 s each on 16 vCPUs (AMD EPYC).", "r²SCAN relaxation and single point of a guest at one site, in the DFT code, 3 runs (264 atoms): 192 to 203 s each on one H200.", "r²SCAN relaxation and single point of a guest at one site, in the DFT code, 2 runs (264 atoms): 193 to 222 s each on one H100.", "PBEsol search for the perfect crystal's volume, in the DFT code (2 atoms): 7 s on 8 vCPUs (AMD EPYC).", "PBEsol single points on r²SCAN's structures, in the DFT code, 3 runs (264 atoms): 2,110 to 2,628 s each on 32 vCPUs (AMD EPYC, Intel Xeon).", "RPBE search for the perfect crystal's volume, in the DFT code (2 atoms): 9 s on 8 vCPUs (AMD EPYC).", "RPBE single points on r²SCAN's structures, in the DFT code, 3 runs (264 atoms): 1,707 to 3,502 s each on 32 vCPUs (AMD EPYC)."]}